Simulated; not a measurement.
{"formula": "CuMnTe4", "space_group": "P2_1/c", "property": "Bader charges", "method": {"name": "r²SCAN+rVV10, with Bader's analysis of the density", "program": "our DFT code", "known_error": "In our tests on over 100 crystals, our DFT code's and VASP's mean charges of an element differed by 0.01 e in the median, and by about 0.3 e at most, in perchlorates, where our DFT code's match a calculation with all the electrons."}, "notes": ["Sites are numbered by element in the order of the structure's list, and are given only where an element's atoms differ by 0.05 e or more.", "A Bader charge is not an oxidation state: in a salt it's usually smaller, and in an alloy it also counts how the atoms share the space.", "Our own script averages the atoms' charges, and gives any maximum of the density on a bond between two like atoms of a non-metal or metalloid to those atoms.", "Electrons between the atoms, as in an electride, count as an atom's unless the density has a maximum there.", "The values leave out spin–orbit coupling.", "The remaining notes are on the crystal's structure and ground state.", "r²SCAN+rVV10 can give a metal moments that are too large, or that the real one lacks, and can choose the wrong order."], "values": {"mean_charges_e": {"Cu": 0.31, "Mn": 0.94, "Te": -0.31}, "charges_of_unlike_sites_e": {"Te1": -0.27, "Te2": -0.35}, "mean_basin_volumes_Å3": {"Cu": 14.0, "Mn": 13.6, "Te": 31.2}}, "structure": {"cell": {"a": 6.718, "b": 6.733, "c": 6.735, "beta": 89.88}, "sites": [["Cu", "2a", 0, 0, 0], ["Mn", "2d", 0.5, 0, 0.5], ["Te", "4e", 0.1144, 0.1215, 0.6214], ["Te", "4e", 0.3739, 0.6163, 0.6155]], "relaxed_in": "r²SCAN+rVV10", "starting_structure": "a guess, made by putting other elements into another crystal's structure, and relaxing or resizing it with learned potentials"}, "ground_state": {"method": "r²SCAN+rVV10", "program": "our DFT code", "energy_above_hull_meV_per_atom": 21, "magnetic_order": "ferromagnetic"}, "run_times": {"this_property": ["Our DFT code, r²SCAN+rVV10 single point with Bader charges (12 atoms, 288 k-points, spin-polarised): 2.2 min on 16 vCPUs (Intel Xeon)."]}}